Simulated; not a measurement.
{"formula": "CsAcMnSe3", "space_group": "Cmcm", "property": "effective masses", "method": {"name": "r²SCAN+rVV10 without spin–orbit coupling or phonons, as the bare bands' conductivity masses, averaged over each edge's carriers at 300 K", "program": "The DFT code and BoltzTraP2 26.3.1", "known_error": "We have no test on magnets or on bands as narrow as its electrons', whose masses depend strongly on the functional, and whose real carriers often hop as small polarons."}, "notes": ["A carrier's mass is the harmonic mean over directions.", "The distance to the next band is the least at one k-point, among the states within 0.1 eV of the edge.", "The masses are averaged over magnetic domains.", "The moments are held in their order, which a real crystal may have lost at 300 K. Another order, even of nearly the same energy, can halve or double a heavy mass.", "The remaining notes are on the crystal's structure and ground state.", "Without a U, the gap in r²SCAN+rVV10 of a compound with moments on an open d shell can be several times too narrow.", "r²SCAN+rVV10 can choose the wrong magnetic order, or give one to a crystal that really has none."], "values": {"electron_mass_mₑ": 3.1, "electron_masses_by_direction_mₑ": {"along c": 1.3, "along a": 7.2, "along b": 18}, "electron_density_of_states_mass_mₑ": 3.7, "effective_density_of_conduction_states_at_300_K_per_cm3": 1.8e+20, "distance_to_the_next_conduction_band_of_its_spin_eV": 0.09, "hole_mass_mₑ": 2.8, "hole_masses_by_direction_mₑ": {"along a": 1.7, "along c": 3.5, "along b": 6.0}, "hole_density_of_states_mass_mₑ": 4.0, "effective_density_of_valence_states_at_300_K_per_cm3": 2e+20, "distance_to_the_next_valence_band_of_its_spin_eV": 0.0}, "structure": {"cell": {"a": 4.476, "b": 15.474, "c": 11.976}, "sites": [["Cs", "4c", 0, 0.2606, 0.25], ["Mn", "4c", 0, 0.5409, 0.25], ["Ac", "4a", 0, 0, 0], ["Se", "4c", 0, 0.9491, 0.25], ["Se", "8f", 0, 0.3738, 0.573]], "relaxed_in": "r²SCAN+rVV10", "starting_structure": "a guess, made by putting other elements into another crystal's structure, and relaxing or resizing it with learned potentials"}, "ground_state": {"method": "r²SCAN+rVV10", "program": "dft", "energy_above_hull_meV_per_atom": 44, "magnetic_order": "antiferromagnetic"}, "notes_on_the_results": {"notes": ["The magnetic cell is twice as large as the crystal's primitive cell. That folds the bands, so the next band can be the same one, brought from another wavevector."]}, "run_times": {"this_property": ["r²SCAN+rVV10 single point with band energies, 7 runs (24 atoms, 48 k-points, spin-polarised): from 52 s (bands at 2 k-points) to 8.7 min (bands at 257 k-points) on 16 vCPUs, summing to 27 min.", "BoltzTraP2, band interpolation and Boltzmann transport (24 atoms, 24 bands, 686 irreducible k-points): 17 s on 4 vCPUs (AMD EPYC).", "Together these used 7.1 vCPU-hours."]}}